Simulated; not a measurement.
{"series": "Pairs of N on a site of O with a defect on a site of O in β-Ga2O3, at the charge +3", "what_changes": "the partner", "about": "These values are gathered from the members' own records, and the series may have further members that aren't given here. A pair of members is compared in the methods that have both. The methods disagree on it if two put it in opposite orders, each by more than any stated margin, and it's otherwise too close to tell if one is within that margin. Signs are counted likewise. A percentage is null where the mean size is within the margin. Agreement between methods doesn't show that they're right.", "quantities": [{"quantity": "the relaxation volume with the Fermi level tied to the conduction band's edge, in Å³", "methods_and_checks": ["Plane-wave PAW DFT, from supercells' stresses, with each method on its own lattice. Against measurements, and as a share of their mean size, HSE06 missed the volumes of 12 dopants in Si, Ge, GaAs and diamond by 20% on average, the pressure shifts of 16 levels in Si, Ge, GaAs and InP by 19%, and the traceless dipoles of 6 defects in Si and diamond by 26%, with every clear sign right. Most of those levels' shifts are largely the band's own. No other host was checked, and so no oxide or nitride."], "members": [{"member": "C on a site of O", "HSE06": 32.5, "DD-r²SCAN": 31.0, "r²SCAN": 30.8}, {"member": "S on a site of O", "HSE06": 36.9, "DD-r²SCAN": 35.6, "r²SCAN": 35.7}], "agreement": {"margin": 0.7, "all methods": {"on_each_member's_sign": {"agree": 2, "disagree": 0}, "on_each_pair's_order": {"agree": 1, "disagree": 0}}, "DD-r²SCAN against HSE06": {"on_each_member's_sign": {"agree": 2, "disagree": 0}, "on_each_pair's_order": {"agree": 1, "disagree": 0}, "mean_difference": -1.4, "mean_absolute_difference_as_percent_of_the_mean_size": 4.0, "mean_absolute_difference_in_changes_between_members_as_percent_of_their_mean_size": 4.5}, "r²SCAN against HSE06": {"on_each_member's_sign": {"agree": 2, "disagree": 0}, "on_each_pair's_order": {"agree": 1, "disagree": 0}, "mean_difference": -1.45, "mean_absolute_difference_as_percent_of_the_mean_size": 4.2, "mean_absolute_difference_in_changes_between_members_as_percent_of_their_mean_size": 11.4}}}]}